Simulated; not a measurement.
{"formula": "Ra3Si6O12N2", "space_group": "P-3", "property": "effective masses", "method": {"name": "r²SCAN without spin–orbit coupling or phonons, as the bare bands' conductivity masses, averaged over each edge's carriers at 300 K", "program": "The DFT code and BoltzTraP2 26.3.1", "known_error": "In our tests against HSE06 with spin–orbit coupling, r²SCAN's mean masses were 8% off for the electrons of 12 semiconductors and 13% off for the holes of nine, which were mostly too light."}, "notes": ["A carrier's mass is the harmonic mean over directions.", "The distance to the next band is the least at one k-point, among the states within 0.1 eV of the edge.", "The remaining notes are on the crystal's structure and ground state.", "Nearly all the compounds of Ra from which the hull is built are copies of like elements' compounds, so a missing competing phase is likelier than usual.", "The gap in r²SCAN is typically 20 to 30% too narrow, by our tests."], "values": {"electron_mass_mₑ": 0.42, "electron_masses_by_direction_mₑ": {"in the ab plane": 0.43, "along c": 0.4}, "electron_density_of_states_mass_mₑ": 0.42, "effective_density_of_conduction_states_at_300_K_per_cm3": 6.7e+18, "conduction_bottom_at": "Γ", "distance_to_the_next_conduction_band_eV": 1.79, "hole_mass_mₑ": 2.8, "hole_masses_by_direction_mₑ": {"in the ab plane": 3.6, "along c": 1.9}, "hole_density_of_states_mass_mₑ": 3.8, "effective_density_of_valence_states_at_300_K_per_cm3": 1.8e+20, "valence_top_at": "A", "distance_to_the_next_valence_band_eV": 0.01}, "structure": {"cell": {"a": 7.58, "c": 6.658}, "sites": [["Ra", "1a", 0, 0, 0], ["Ra", "2d", "1/3", "2/3", 0.1028], ["Si", "6g", 0.1728, 0.4081, 0.6068], ["O", "6g", 0.0139, 0.3181, 0.4147], ["O", "6g", 0.0657, 0.3628, 0.8204], ["N", "2d", "1/3", "2/3", 0.5622]], "relaxed_in": "r²SCAN", "starting_structure": "a guess, made by putting other elements into another crystal's structure, with its cell estimated from like compounds, by learned potentials and a fit to DFT's volumes"}, "ground_state": {"method": "r²SCAN", "program": "dft", "energy_above_hull_meV_per_atom": 0, "magnetic_order": "none"}, "run_times": {"this_property": ["r²SCAN single point with band energies, 5 runs (23 atoms, 36 k-points): from 13 s (bands at 36 k-points) to 67 s (bands at 320 k-points) on 16 vCPUs (Intel Xeon), summing to 3.9 min.", "r²SCAN single point with band energies (23 atoms, 36 k-points, bands at 15 k-points): 22 s on 4 vCPUs (AMD EPYC).", "BoltzTraP2, band interpolation and Boltzmann transport (23 atoms, 3 bands, 476 irreducible k-points): 19 s on 4 vCPUs (AMD EPYC).", "Together these used 65 vCPU-minutes."]}}